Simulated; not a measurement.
{"series": "Ordered monolayers: O–H* + R–Si(OH)₃ → O–Si(OH)₂R* + H₂O; α-cristobalite SiO₂(101) with 4.9 single silanols per nm²; 2.45 molecules per nm²", "what_changes": "the tail", "about": "These values are gathered from the members' own records, and the series may have further members that aren't given here. A pair of members is compared in the methods that have both. The methods disagree on it if two put it in opposite orders, each by more than any stated margin, and it's otherwise too close to tell if one is within that margin. Signs are counted likewise. A percentage is null where the mean size is within the margin. Agreement between methods doesn't show that they're right.", "quantities": [{"quantity": "the energy of the equation, per molecule, in eV", "members": [{"member": "R = ethyl", "rev-vdW-DF2": -0.93, "r²SCAN+rVV10": -0.98, "optB88-vdW": -1.1, "BEEF-vdW": -0.74}, {"member": "R = butyl", "rev-vdW-DF2": -1.08, "r²SCAN+rVV10": -1.12, "optB88-vdW": -1.3, "BEEF-vdW": -0.9}, {"member": "R = 1H,1H,2H,2H-perfluorohexyl", "rev-vdW-DF2": -1.17, "r²SCAN+rVV10": -1.28, "optB88-vdW": -1.51, "BEEF-vdW": -1.09}, {"member": "R = pentafluorophenyl", "rev-vdW-DF2": -1.04, "r²SCAN+rVV10": -1.15, "optB88-vdW": -1.33, "BEEF-vdW": -0.98}, {"member": "R = phenyl", "rev-vdW-DF2": -1.09, "r²SCAN+rVV10": -1.14, "optB88-vdW": -1.32, "BEEF-vdW": -0.86}, {"member": "R = benzyl", "rev-vdW-DF2": -1.11, "r²SCAN+rVV10": -1.13, "optB88-vdW": -1.35, "BEEF-vdW": -0.96}, {"member": "R = octyl", "rev-vdW-DF2": -1.37, "r²SCAN+rVV10": -1.38, "optB88-vdW": -1.71, "BEEF-vdW": -1.19}, {"member": "R = 1H,1H,2H,2H-perfluorodecyl", "rev-vdW-DF2": -1.31, "r²SCAN+rVV10": -1.5, "optB88-vdW": -1.87, "BEEF-vdW": -1.41}, {"member": "R = 11-aminoundecyl", "rev-vdW-DF2": -1.66, "r²SCAN+rVV10": -1.65, "optB88-vdW": -2.13, "BEEF-vdW": -1.47}, {"member": "R = 11-hydroxyundecyl", "rev-vdW-DF2": -1.63, "r²SCAN+rVV10": -1.63, "optB88-vdW": -2.09, "BEEF-vdW": -1.45}, {"member": "R = undec-10-enyl", "rev-vdW-DF2": -1.56, "r²SCAN+rVV10": -1.55, "optB88-vdW": -1.98, "BEEF-vdW": -1.42}, {"member": "R = undecyl", "rev-vdW-DF2": -1.48, "r²SCAN+rVV10": -1.51, "optB88-vdW": -1.97, "BEEF-vdW": -1.23}, {"member": "R = 12,12,12-trifluorododecyl", "rev-vdW-DF2": -1.63, "r²SCAN+rVV10": -1.64, "optB88-vdW": -2.13, "BEEF-vdW": -1.51}, {"member": "R = biphenyl-4-yl", "rev-vdW-DF2": -1.38, "r²SCAN+rVV10": -1.44, "optB88-vdW": -1.73, "BEEF-vdW": -1.13}, {"member": "R = dodecyl", "rev-vdW-DF2": -1.56, "r²SCAN+rVV10": -1.54, "optB88-vdW": -2.04, "BEEF-vdW": -1.37}], "agreement": {"margin": 0.1, "r²SCAN+rVV10 against rev-vdW-DF2": {"on_each_member's_sign": {"agree": 15, "disagree": 0}, "on_each_pair's_order": {"agree": 75, "disagree": 0, "too_close_to_tell": 30}, "mean_difference": -0.0427, "mean_absolute_difference_as_percent_of_the_mean_size": 3.6, "mean_absolute_difference_in_changes_between_members_as_percent_of_their_mean_size": 21.2}, "optB88-vdW against rev-vdW-DF2": {"on_each_member's_sign": {"agree": 15, "disagree": 0}, "on_each_pair's_order": {"agree": 79, "disagree": 0, "too_close_to_tell": 26}, "mean_difference": -0.371, "mean_absolute_difference_as_percent_of_the_mean_size": 27.8, "mean_absolute_difference_in_changes_between_members_as_percent_of_their_mean_size": 49.2}, "BEEF-vdW against rev-vdW-DF2": {"on_each_member's_sign": {"agree": 15, "disagree": 0}, "on_each_pair's_order": {"agree": 71, "disagree": 1, "too_close_to_tell": 33}, "mean_difference": 0.153, "mean_absolute_difference_as_percent_of_the_mean_size": 12.5, "mean_absolute_difference_in_changes_between_members_as_percent_of_their_mean_size": 31.7}}}, {"quantity": "the change of work function, in eV"}]}